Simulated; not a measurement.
{"property": "energy of slip along a plane", "host": "ZnO", "host_structure": "wurtzite", "slip": "slip by 1/3[1 -1 0 0] on (0 0 0 1), in the glide set", "condition": "10×10²⁰ free holes per cm³", "series": ["The slip by 1/3[1 -1 0 0] on (0 0 0 1), in the glide set in wurtzite ZnO, by free carriers"], "definition": "It's the generalised stacking-fault energy: the excess over the perfect crystal, for each unit of area, as the crystal above a plane slips on that below. Its highest value is the unstable fault energy, and isn't a dislocation's Peierls barrier. On the straight path the atoms and the cell relax only along the normal. No atom relaxes along the vector, and the plane keeps its smallest cell, so a lower route may exist. Where the plane has unlike gaps between its layers of atoms, the curve is for one of them, which the structure shows. The carriers have a uniform background of opposite charge in place of dopants, in the neutral crystal's lattice. The smearing weakens their binding, and a deep level can draw only on the carriers of this short cell.", "method": "r²SCAN, with plane waves and PAW, in a leaning periodic cell of 16 atoms with no vacuum, and one slip plane in its 21 Å. The learned potential PET-MAD mapped 77 shifts, up to 0.7 Å to either side of the straight path, in the unstrained neutral crystal. It found no route over 4% lower, and r²SCAN's top fell by under 2% when it was shaken and freed sideways. The plane waves faded out smoothly about a cutoff of 540 eV, with Gaussian smearing of 0.1 eV, and energies are taken to zero width. It was relaxed on 11×11×1 k-points, and its energy is on 25×25×2. The DFT code's search for lower electronic states ran on each final structure, and included magnetic ones. HSE06, PBEsol and LDA repeated the highest points and the end as single points on r²SCAN's structures, at 510, 510 and 510 eV. The structures were scaled by 0.999 for PBEsol and 0.986 for LDA, which brings the pure host to that functional's own volume. HSE06 took the coarser mesh, and its energies add r²SCAN's change from that to the finer one. There is no spin–orbit coupling, and no vibration or temperature. Neighbours are listed out to 2.40 Å, or to 1.22 times the nearest one's distance if that is more.", "known_errors": "The energy of slip hasn't been checked against measurements. Cells half as long again moved six curves' tops by 0.3% on average. A search on a wider grid, with about four times the points, found no lower unbroken path for any of 20 curves drawn at random. The effect of strain or of carriers hasn't been checked against measurements.", "geometry_r2SCAN": {"vector_in_the_printed_cells_ang": [0.0, 1.868, 0.0], "its_length_ang": 1.868, "gap_between_the_atomic_planes_ang": 0.627}, "straight_path": {"highest_energy_mJ_per_m2": {"r2SCAN": 983, "HSE06": 982, "PBEsol": 928, "LDA": 1034}, "agreement": "The methods agree on the sign. They span 106, or 11% of their mean size.", "its_share_of_the_vector": 0.5, "steepest_slope_r2SCAN_GPa": 17.25, "curve_r2SCAN": {"share_of_the_vector": [0.1, 0.2, 0.3, 0.4, 0.5, 0.6, 0.7, 0.8, 0.9, 1.0], "energy_mJ_per_m2": [180, 495, 760, 924, 983, 939, 789, 539, 239, 67.4], "restoring_stress_GPa": [15.8, 16.43, 11.64, 5.94, 0.38, -5.17, -10.82, -15.6, -15.1, 0.0], "expansion_along_the_normal_ang": [0.04, 0.11, 0.18, 0.22, 0.24, 0.23, 0.19, 0.12, 0.06, 0.02], "shortest_distance_across_the_plane_ang": ["O–Zn 1.90", "O–Zn 1.87", "O–Zn 1.85", "O–Zn 1.84", "O–Zn 1.84", "O–Zn 1.84", "O–Zn 1.85", "O–Zn 1.87", "O–Zn 1.91", "O–Zn 1.97"]}, "at_the_highest_point_r2SCAN": {"on_the_coarser_mesh_mJ_per_m2": 985, "nearest_inequivalent_atoms": [{"element": "O", "height_ang": -3.03, "neighbours_ang": "1 Zn at 1.964, 3 Zn at 1.981", "bader_charge_e": -1.26}, {"element": "Zn", "height_ang": -2.37, "neighbours_ang": "1 O at 1.936, 3 O at 1.981", "bader_charge_e": 1.32}, {"element": "O", "height_ang": -0.44, "neighbours_ang": "2 Zn at 1.838, 1 Zn at 1.936", "bader_charge_e": -1.26}, {"element": "Zn", "height_ang": 0.44, "neighbours_ang": "2 O at 1.838, 1 O at 1.948", "bader_charge_e": 1.26}, {"element": "O", "height_ang": 2.38, "neighbours_ang": "1 Zn at 1.948, 3 Zn at 1.982", "bader_charge_e": -1.28}, {"element": "Zn", "height_ang": 3.05, "neighbours_ang": "1 O at 1.959, 3 O at 1.982", "bader_charge_e": 1.29}], "cell_ang": [[3.236, 0.0, 0.0], [1.618, 2.802, 0.0], [0.0, 0.934, 21.085]], "atoms_ang": ["Zn 1.618 0.934 0.199", "O 1.618 0.934 2.176", "Zn 3.236 1.868 2.807", "O 3.236 1.868 4.781", "Zn 1.618 0.934 5.421", "O 1.618 0.934 7.385", "Zn 3.236 1.868 8.044", "O 3.236 1.868 9.980", "Zn 1.618 1.868 10.851", "O 1.618 1.868 12.799", "Zn 3.236 2.802 13.463", "O 3.236 2.802 15.422", "Zn 1.618 1.868 16.072", "O 1.618 1.868 18.040", "Zn 3.236 2.802 18.678", "O 3.236 2.802 20.653"]}}, "energy_at_the_straight_path's_end_mJ_per_m2": {"r2SCAN": 67.4, "HSE06": 80.3, "PBEsol": 52.9, "LDA": 51.0}, "perfect_crystal_r2SCAN": {"space_group": "P6_3mc (186)", "unstrained_cell_to_which_the_indices_refer": {"a_ang": 3.236, "b_ang": 3.236, "c_ang": 5.212, "alpha": 90.0, "beta": 90.0, "gamma": 120.0}, "bulk_modulus_at_fixed_shape_and_sites_GPa": 150, "unstrained_gap_eV": 1.26, "atoms": [{"element": "Zn", "neighbours_ang": "3 O at 1.970, 1 O at 1.979", "bader_charge_e": 1.3}, {"element": "O", "neighbours_ang": "3 Zn at 1.970, 1 Zn at 1.979", "bader_charge_e": -1.28}]}, "run_times": ["r²SCAN relaxation of the perfect crystal, in the DFT code (4 atoms): 13 s on 8 vCPUs (AMD EPYC).", "a search of paths of slip on the learned potential PET-MAD (8 atoms): 18 s on 16 vCPUs (Intel Xeon).", "r²SCAN single points of the perfect crystal, in the DFT code (16 atoms): 73 s on 8 vCPUs (AMD EPYC 9755).", "r²SCAN relaxations and single points along a slip, in the DFT code, 2 runs (16 atoms): 394 to 1,623 s each on 16 vCPUs (Intel Xeon 6975P-C).", "HSE06 single points on r²SCAN's structures, in the DFT code (16 atoms): 513 s on 16 vCPUs (Intel Xeon 6975P-C).", "PBEsol search for the perfect crystal's volume, in the DFT code (4 atoms): 4 s on 8 vCPUs (AMD EPYC).", "PBEsol single points on r²SCAN's structures, in the DFT code (16 atoms): 153 s on 16 vCPUs (Intel Xeon 6975P-C).", "LDA search for the perfect crystal's volume, in the DFT code (4 atoms): 6 s on 8 vCPUs (AMD EPYC).", "LDA single points on r²SCAN's structures, in the DFT code (16 atoms): 159 s on 16 vCPUs (Intel Xeon 6975P-C)."]}